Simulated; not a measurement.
{"material": "Fm-3m TmN(100) on I-42m Cu₂HgSiTe₄(110)", "family": "junctions of semiconductors and insulators", "design": {"substrate": "Cu2HgSiTe4", "film": "TmN", "fit": 1}, "method": "One abrupt interface between two stoichiometric slabs in vacuum, at 0 K, with the film strained to the substrate. Indices are on the axes of each space group's standard setting. Each crystal was relaxed beforehand in r²SCAN+rVV10 in VASP. The learned potential PET-MAD ranked its faces and endings, and with D3 chose the arrangement, and but for magnetic metals and some other magnets set the film's thinning and inner displacements and each slab's far face, which DFT holds as they are. r²SCAN+rVV10 in our DFT code (PAW, 480 eV, dipole correction) relaxed up to 6 Å on each side of the interface, and the same atoms of each slab alone, for up to three pairs of endings. The values are those of the pair with the highest work of separation less the cost of its two cuts, which is the potential's less what the bare slabs gain in DFT. Band edges are those of the unstrained bulk crystals in HSE06, plus any spin–orbit shift from r²SCAN in VASP, lined up by the atoms' potentials in each slab's middle, and followed to the interface along any field there.", "check_against_measurements": {"summary": "The valence offsets were compared with published measurements on 103 pairs, whatever face was measured, and the conduction offsets on 40, many of them derived from measured gaps. They were 0.91 and 0.93 eV off (root mean square). Half of the valence offsets were within 0.38 eV, but 19 missed by over 1 eV, and the worst by 3.9 eV. Sorted afterwards, those with a face that is said to be made neutral by a partly filled plane, or with a warning of a field, did no better than predicting no change, and those with a gap of over 6 eV were about 1.2 eV off. The work and the dipole are unchecked. About a fifth of the library was added after this comparison: most of its magnets, ordered alloys and semimetals, every crystal of over 24 atoms, and those with Pr, Nd or a noble gas.", "properties": {"valence offset": {"bar": "missed, with a mean error in a change of 0.92 eV, against a bar of 0.35 and 1.76 for predicting no change", "least_change_taken_as_resolved": "0.95 eV"}, "conduction offset": {"bar": "missed, with a mean error in a change of 0.70 eV, against a bar of 0.35 and 1.42 for predicting no change", "least_change_taken_as_resolved": "0.95 eV"}}}, "known_limit": "Where our DFT code holds a lanthanide's 4f shell in the core, it uses pslibrary's PAW files with an added f projector. That projector was set by agreement with VASP, so a repeat in VASP isn't wholly independent. Our DFT code often warns that a k-mesh, which is shifted off Γ, lacks the crystal's symmetry. For 107 bulk crystals with that warning, the HSE06 gaps were within 0.1 eV of VASP's. Its effect on the slabs is untested.", "warnings": ["Spin–orbit coupling may close or invert Cu₂HgSiTe₄'s gap, which these edges don't allow for, so they may be out by a few tenths of an eV.", "The 4f electrons of Tm are held in the core, as for a trivalent atom, by pslibrary's PAW files with an added f projector that was set by agreement with VASP.", "Nothing tests how far the two crystals would react in time, or whether this interface could be grown. Other faces, endings or oxygen contents can give very different values."], "caution": "Some of these results are doubtful; see the notes after them.", "substrate": {"formula": "Cu2HgSiTe4", "space_group": "I-42m", "lattice_lengths_A": [6.121, 6.121, 11.793], "face": "(110)", "cells_in_the_ending": 1, "outer_planes_before_relaxing": "CuTe, HgSiTe₂ at 2.2 Å (the cut goes through a plane of Cu₂Te₂, and leaves it partly filled, with CuTe)", "on_the_relaxed_bare_face": "each element's outermost atom lies at a depth of 0.0 Å for Te, 0.7 Å for Hg, 0.8 Å for Cu and 2.1 Å for Si", "hse06_gap_eV": 0.69, "r2scan_rvv10_gap_without_spin_orbit_coupling_eV": 0.3, "spin_orbit_coupling_included": true, "bare_ionisation_energy_eV": 5.38, "bare_electron_affinity_eV": 4.68}, "film": {"formula": "TmN", "space_group": "Fm-3m", "lattice_lengths_A": [4.776, 4.776, 4.776], "face": "(100)", "cells_in_the_ending": 1, "outer_planes_before_relaxing": "TmN, TmN at 2.4 Å", "on_the_relaxed_bare_face": "each element's outermost atom lies at a depth of 0.0 Å for Tm and 0.0 Å for N", "note": "The lattice lengths are the unstrained crystal's, and the bare levels the strained film's.", "hse06_gap_eV": 0.94, "r2scan_rvv10_gap_without_spin_orbit_coupling_eV": 0.48, "spin_orbit_coupling_included": true, "bare_ionisation_energy_eV": 3.94, "bare_electron_affinity_eV": 3.0}, "fit": "9 cells of TmN(100) on 2 of Cu₂HgSiTe₄(110), with [01-3] along [1-11], in 102.1 Å² and 276 atoms; the film is strained by +2.7% and −3.1% in the plane and +0.3% along its normal", "values": {"valence_offset_eV": -0.76, "conduction_offset_eV": -0.52, "work_of_separation_J_per_m2": 0.93, "shortest_distance_across_A": 1.88, "interface_dipole_eV": -2.2, "alignment": "staggered (type II), with the lower conduction edge in TmN and the higher valence edge in Cu₂HgSiTe₄"}, "standard_errors": {"valence_offset_eV": 0.2, "conduction_offset_eV": 0.2, "interface_dipole_eV": 0.2}, "definitions": {"valence_offset_eV": "The film's valence edge less the substrate's.", "conduction_offset_eV": "The film's conduction edge less the substrate's.", "work_of_separation_J_per_m2": "The energy to part the interface into two relaxed slabs, with the film still strained.", "shortest_distance_across_A": "The shortest distance between an atom of the substrate and one of the film.", "interface_dipole_eV": "How far joining raises the film's levels against the substrate's, from where a common vacuum level puts them.", "standard_errors": "Rough allowances for tied endings, a field in a slab, charge in r²SCAN's bands or a semimetal's gap on the k-mesh. They aren't statistical, and leave out the method's own error."}, "search": ["the learned potential PET-MAD, with D3's dispersion, relaxed 32 placings, and has a work of separation of 0.98 J/m² for this one", "Cu₂HgSiTe₄ ends, before relaxing and in one cell of its face, in CuTe, HgSiTe₂ at 2.2 Å (the cut goes through a plane of Cu₂Te₂, and leaves it partly filled, with CuTe)", "TmN ends, before relaxing and in one cell of its face, in TmN, TmN at 2.4 Å", "the potential has no spin, and was given Y in place of Tm"], "other_endings": [], "bonding": "shortest distance across 1.88 Å (N–Cu, the film's atom first); contacts within 1.17 times their covalent radii and 0.7 Å of both atoms' shortest: N–Cu 2.0 per nm² at 1.88–1.97 Å, N–Te 1.0 per nm² at 2.14 Å, Tm–Te 1.0 per nm² at 2.90 Å, Tm–Hg 1.0 per nm² at 3.09 Å", "structure": {"cell_A": [[7.315, 0.0, 0.0], [2.93, 13.957, 0.0], [0.0, 0.0, 64.0]], "symbols": "Cu Te Hg Si Te Te Te Cu Cu Te Hg Si Te Te Te Cu Cu Te Hg Si Te Te Te Cu Cu Te Hg Si Te Te Te Cu Cu Te Hg Si Te Te Te Cu Cu Te Hg Si Te Te Te Cu Cu Te Hg Si Te Te Te Cu Cu Te Hg Si Te Te Te Cu Cu Te Hg Si Te Te Te Cu Cu Te Hg Si Te Te Te Cu Cu Te Hg Si Te Te Te Cu Cu Te Hg Si Te Te Te Cu Tm N Tm N Tm N Tm N Tm N Tm N Tm N Tm N Tm N Tm N Tm N Tm N Tm N Tm N Tm N Tm N Tm N Tm N Tm N Tm N Tm N Tm N Tm N Tm N Tm N Tm N Tm N Tm N Tm N Tm N Tm N Tm N Tm N Tm N Tm N Tm N Tm N Tm N Tm N Tm N Tm N Tm N Tm N Tm N Tm N Tm N Tm N Tm N Tm N Tm N Tm N Tm N Tm N Tm N Tm N Tm N Tm N Tm N Tm N Tm N Tm N Tm N Tm N Tm N Tm N Tm N Tm N Tm N Tm N Tm N Tm N Tm N Tm N Tm N Tm N Tm N Tm N Tm N Tm N Tm N Tm N Tm N Tm N Tm N Tm N Tm N Tm N Tm N Tm N Tm N", "substrate_atoms": 96, "positions_from_the_learned_potential_A": [[4.27, 0.5, 7.92], [6.48, 0.96, 7.07], [3.09, 3.5, 9.85], [7.29, 0.02, 9.19], [2.43, 0.74, 9.49], [5.5, 4.48, 9.04], [6.08, 0.94, 11.27], [6.08, 3.53, 11.36], [6.67, 13.93, 11.55], [1.23, 4.42, 11.71], [0.0, 0.0, 13.66], [2.56, 3.49, 13.66], [5.02, 4.14, 13.66], [2.68, 0.95, 13.66], [1.27, 4.43, 15.64], [3.66, 0.0, 15.82], [6.22, 3.49, 15.82], [6.03, 0.95, 16.0], [2.56, 3.49, 17.99], [0.0, 0.0, 17.99], [2.46, 0.65, 17.99], [5.24, 4.43, 17.99], [6.03, 0.95, 19.97], [6.22, 3.49, 20.15], [1.47, 6.98, 20.15], [1.27, 4.43, 20.33], [0.0, 0.0, 22.32], [2.56, 3.49, 22.32], [5.02, 4.14, 22.32], [2.68, 0.95, 22.32], [1.27, 4.43, 24.3], [3.66, 0.0, 24.48], [6.22, 3.49, 24.48], [6.03, 0.95, 24.66], [2.56, 3.49, 26.64], [0.0, 0.0, 26.64], [2.46, 0.65, 26.64], [5.24, 4.43, 26.64], [6.12, 0.84, 28.74], [6.16, 3.41, 28.84], [3.64, 0.17, 28.93], [1.24, 4.37, 28.84], [6.77, 0.82, 31.88], [2.46, 3.35, 30.84], [4.91, 4.12, 31.06], [2.72, 0.92, 31.24], [0.99, 4.7, 32.33], [6.17, 3.23, 33.1], [2.08, 7.48, 7.92], [4.29, 7.94, 7.07], [8.22, 10.48, 9.85], [5.09, 7.0, 9.19], [7.55, 7.72, 9.49], [3.3, 11.46, 9.04], [3.89, 7.92, 11.27], [3.89, 10.51, 11.36], [1.55, 6.95, 11.55], [6.35, 11.4, 11.71], [5.12, 6.98, 13.66], [7.68, 10.47, 13.66], [2.83, 11.12, 13.66], [7.8, 7.92, 13.66], [6.4, 11.41, 15.64], [8.78, 6.98, 15.82], [4.03, 10.47, 15.82], [3.83, 7.92, 16.0], [7.68, 10.47, 17.99], [5.12, 6.98, 17.99], [7.58, 7.63, 17.99], [3.04, 11.41, 17.99], [3.83, 7.92, 19.97], [4.03, 10.47, 20.15], [6.59, 13.96, 20.15], [6.4, 11.41, 20.33], [5.12, 6.98, 22.32], [7.68, 10.47, 22.32], [2.83, 11.12, 22.32], [7.8, 7.92, 22.32], [6.4, 11.41, 24.3], [8.78, 6.98, 24.48], [4.03, 10.47, 24.48], [3.83, 7.92, 24.66], [7.68, 10.47, 26.64], [5.12, 6.98, 26.64], [7.58, 7.63, 26.64], [3.04, 11.41, 26.64], [3.82, 7.94, 28.62], [4.02, 10.53, 28.85], [8.73, 6.94, 28.86], [6.36, 11.52, 28.82], [5.59, 6.81, 30.5], [7.64, 10.48, 30.7], [2.76, 11.06, 31.06], [7.99, 7.98, 31.1], [6.24, 10.95, 32.73], [2.96, 12.36, 33.13], [1.58, 1.57, 56.93], [6.7, 0.8, 56.87], [6.7, 0.8, 54.5], [1.58, 1.58, 54.52], [1.58, 1.57, 52.01], [6.7, 0.8, 52.01], [6.7, 0.8, 49.61], [1.58, 1.57, 49.61], [1.58, 1.57, 47.22], [6.7, 0.8, 47.22], [6.7, 0.8, 44.82], [1.58, 1.57, 44.82], [1.58, 1.57, 42.43], [6.7, 0.8, 42.43], [6.7, 0.8, 40.03], [1.58, 1.57, 40.03], [1.6, 1.55, 37.54], [6.71, 0.8, 37.52], [6.7, 0.8, 35.05], [1.59, 1.57, 35.24], [3.05, 4.67, 56.93], [0.85, 3.9, 56.87], [0.85, 3.9, 54.5], [3.05, 4.68, 54.52], [3.05, 4.67, 52.01], [0.85, 3.9, 52.01], [0.85, 3.9, 49.61], [3.05, 4.67, 49.61], [3.05, 4.67, 47.22], [0.85, 3.9, 47.22], [0.85, 3.9, 44.82], [3.05, 4.67, 44.82], [3.05, 4.67, 42.43], [0.85, 3.9, 42.43], [0.85, 3.9, 40.03], [3.05, 4.67, 40.03], [3.06, 4.68, 37.54], [0.84, 3.9, 37.57], [0.91, 3.88, 35.17], [3.09, 4.68, 35.25], [5.97, 3.12, 56.93], [3.78, 2.35, 56.87], [3.78, 2.35, 54.5], [5.97, 3.13, 54.52], [5.97, 3.12, 52.01], [3.78, 2.35, 52.01], [3.78, 2.35, 49.61], [5.97, 3.12, 49.61], [5.97, 3.12, 47.22], [3.78, 2.35, 47.22], [3.78, 2.35, 44.82], [5.97, 3.12, 44.82], [5.97, 3.12, 42.43], [3.78, 2.35, 42.43], [3.78, 2.35, 40.03], [5.97, 3.12, 40.03], [5.97, 3.12, 37.51], [3.79, 2.36, 37.53], [3.75, 2.33, 35.0], [5.98, 3.12, 35.06], [4.51, 7.78, 56.93], [2.32, 7.0, 56.87], [2.32, 7.0, 54.5], [4.51, 7.78, 54.52], [4.51, 7.78, 52.01], [2.32, 7.0, 52.01], [2.32, 7.0, 49.61], [4.51, 7.78, 49.61], [4.51, 7.78, 47.22], [2.32, 7.0, 47.22], [2.32, 7.0, 44.82], [4.51, 7.78, 44.82], [4.51, 7.78, 42.43], [2.32, 7.0, 42.43], [2.32, 7.0, 40.03], [4.51, 7.78, 40.03], [4.51, 7.78, 37.5], [2.32, 7.0, 37.53], [2.29, 6.96, 35.02], [4.5, 7.78, 35.14], [7.44, 6.22, 56.93], [5.24, 5.45, 56.87], [5.24, 5.45, 54.5], [7.44, 6.23, 54.52], [7.44, 6.22, 52.01], [5.24, 5.45, 52.01], [5.24, 5.45, 49.61], [7.44, 6.22, 49.61], [7.44, 6.22, 47.22], [5.24, 5.45, 47.22], [5.24, 5.45, 44.82], [7.44, 6.22, 44.82], [7.44, 6.22, 42.43], [5.24, 5.45, 42.43], [5.24, 5.45, 40.03], [7.44, 6.22, 40.03], [7.44, 6.24, 37.53], [5.25, 5.44, 37.51], [5.25, 5.48, 35.05], [7.41, 6.3, 35.23], [5.98, 10.88, 56.93], [3.78, 10.1, 56.87], [3.78, 10.1, 54.5], [5.98, 10.88, 54.52], [5.98, 10.88, 52.01], [3.78, 10.1, 52.01], [3.78, 10.1, 49.61], [5.98, 10.88, 49.61], [5.98, 10.88, 47.22], [3.78, 10.1, 47.22], [3.78, 10.1, 44.82], [5.98, 10.88, 44.82], [5.98, 10.88, 42.43], [3.78, 10.1, 42.43], [3.78, 10.1, 40.03], [5.98, 10.88, 40.03], [5.97, 10.87, 37.57], [3.76, 10.11, 37.53], [3.79, 10.05, 35.01], [5.89, 10.93, 35.37], [8.9, 9.33, 56.93], [6.71, 8.55, 56.87], [6.71, 8.55, 54.5], [8.9, 9.33, 54.52], [8.9, 9.33, 52.01], [6.71, 8.55, 52.01], [6.71, 8.55, 49.61], [8.9, 9.33, 49.61], [8.9, 9.33, 47.22], [6.71, 8.55, 47.22], [6.71, 8.55, 44.82], [8.9, 9.33, 44.82], [8.9, 9.33, 42.43], [6.71, 8.55, 42.43], [6.71, 8.55, 40.03], [8.9, 9.33, 40.03], [8.9, 9.31, 37.51], [6.7, 8.56, 37.56], [6.72, 8.56, 35.01], [8.9, 9.32, 35.21], [4.51, 0.02, 56.93], [5.25, 13.2, 56.87], [5.25, 13.2, 54.5], [4.51, 0.02, 54.52], [4.51, 0.02, 52.01], [5.25, 13.2, 52.01], [5.25, 13.2, 49.61], [4.51, 0.02, 49.61], [4.51, 0.02, 47.22], [5.25, 13.2, 47.22], [5.25, 13.2, 44.82], [4.51, 0.02, 44.82], [4.51, 0.02, 42.43], [5.25, 13.2, 42.43], [5.25, 13.2, 40.03], [4.51, 0.02, 40.03], [4.52, 0.03, 37.52], [5.23, 13.22, 37.54], [5.3, 13.23, 35.04], [4.51, 0.05, 35.22], [3.05, 12.43, 56.93], [8.17, 11.65, 56.87], [8.17, 11.65, 54.5], [3.05, 12.43, 54.52], [3.05, 12.43, 52.01], [8.17, 11.65, 52.01], [8.17, 11.65, 49.61], [3.05, 12.43, 49.61], [3.05, 12.43, 47.22], [8.17, 11.65, 47.22], [8.17, 11.65, 44.82], [3.05, 12.43, 44.82], [3.05, 12.43, 42.43], [8.17, 11.65, 42.43], [8.17, 11.65, 40.03], [3.05, 12.43, 40.03], [3.06, 12.41, 37.5], [8.18, 11.67, 37.52], [8.13, 11.62, 35.1], [3.04, 12.45, 35.02]], "relaxed_positions_A": [[4.27, 0.5, 7.92], [6.48, 0.96, 7.07], [3.09, 3.5, 9.85], [7.29, 0.02, 9.19], [2.43, 0.74, 9.49], [5.5, 4.48, 9.04], [6.08, 0.94, 11.27], [6.08, 3.53, 11.36], [6.67, 13.93, 11.55], [1.23, 4.42, 11.71], [0.0, 0.0, 13.66], [2.56, 3.49, 13.66], [5.02, 4.14, 13.66], [2.68, 0.95, 13.66], [1.27, 4.43, 15.64], [3.66, 0.0, 15.82], [6.22, 3.49, 15.82], [6.03, 0.95, 16.0], [2.56, 3.49, 17.99], [0.0, 0.0, 17.99], [2.46, 0.65, 17.99], [5.24, 4.43, 17.99], [6.03, 0.95, 19.97], [6.22, 3.49, 20.15], [1.47, 6.98, 20.15], [1.27, 4.43, 20.33], [0.0, 0.0, 22.32], [2.56, 3.49, 22.32], [5.02, 4.14, 22.32], [2.68, 0.95, 22.32], [1.27, 4.43, 24.3], [3.66, 0.0, 24.48], [6.22, 3.49, 24.48], [6.03, 0.95, 24.66], [2.56, 3.49, 26.64], [0.0, 0.0, 26.64], [2.46, 0.65, 26.64], [5.24, 4.43, 26.64], [6.07, 0.87, 28.69], [6.15, 3.42, 28.81], [3.63, 0.07, 28.88], [1.22, 4.39, 28.81], [6.79, 0.86, 31.8], [2.48, 3.37, 30.76], [4.95, 4.12, 31.01], [2.75, 0.93, 31.15], [1.0, 4.7, 32.24], [6.22, 3.18, 33.01], [2.08, 7.48, 7.92], [4.29, 7.94, 7.07], [8.22, 10.48, 9.85], [5.09, 7.0, 9.19], [7.55, 7.72, 9.49], [3.3, 11.46, 9.04], [3.89, 7.92, 11.27], [3.89, 10.51, 11.36], [1.55, 6.95, 11.55], [6.35, 11.4, 11.71], [5.12, 6.98, 13.66], [7.68, 10.47, 13.66], [2.83, 11.12, 13.66], [7.8, 7.92, 13.66], [6.4, 11.41, 15.64], [8.78, 6.98, 15.82], [4.03, 10.47, 15.82], [3.83, 7.92, 16.0], [7.68, 10.47, 17.99], [5.12, 6.98, 17.99], [7.58, 7.63, 17.99], [3.04, 11.41, 17.99], [3.83, 7.92, 19.97], [4.03, 10.47, 20.15], [6.59, 13.96, 20.15], [6.4, 11.41, 20.33], [5.12, 6.98, 22.32], [7.68, 10.47, 22.32], [2.83, 11.12, 22.32], [7.8, 7.92, 22.32], [6.4, 11.41, 24.3], [8.78, 6.98, 24.48], [4.03, 10.47, 24.48], [3.83, 7.92, 24.66], [7.68, 10.47, 26.64], [5.12, 6.98, 26.64], [7.58, 7.63, 26.64], [3.04, 11.41, 26.64], [3.79, 7.93, 28.64], [4.0, 10.47, 28.83], [8.7, 6.96, 28.86], [6.32, 11.45, 29.03], [5.47, 6.83, 30.57], [7.69, 10.42, 30.89], [2.62, 11.49, 30.77], [7.96, 7.92, 31.2], [5.86, 11.08, 32.78], [3.18, 12.25, 33.04], [1.71, 1.51, 56.56], [6.83, 0.73, 56.51], [6.83, 0.73, 54.14], [1.71, 1.51, 54.16], [1.71, 1.51, 51.64], [6.83, 0.73, 51.64], [6.83, 0.73, 49.25], [1.71, 1.51, 49.25], [1.71, 1.51, 46.85], [6.83, 0.73, 46.85], [6.83, 0.73, 44.45], [1.71, 1.51, 44.45], [1.71, 1.51, 42.06], [6.83, 0.73, 42.06], [6.83, 0.73, 39.66], [1.71, 1.51, 39.66], [1.71, 1.51, 37.3], [6.83, 0.73, 37.27], [6.81, 0.76, 34.89], [1.73, 1.53, 35.05], [3.17, 4.61, 56.56], [0.98, 3.83, 56.51], [0.98, 3.83, 54.14], [3.17, 4.61, 54.16], [3.18, 4.61, 51.64], [0.98, 3.83, 51.64], [0.98, 3.83, 49.25], [3.18, 4.61, 49.25], [3.18, 4.61, 46.85], [0.98, 3.83, 46.85], [0.98, 3.83, 44.45], [3.18, 4.61, 44.45], [3.18, 4.61, 42.06], [0.98, 3.83, 42.06], [0.98, 3.83, 39.66], [3.18, 4.61, 39.66], [3.19, 4.61, 37.3], [0.97, 3.83, 37.32], [1.04, 3.78, 34.99], [3.21, 4.6, 35.06], [6.1, 3.06, 56.56], [3.91, 2.28, 56.51], [3.91, 2.28, 54.14], [6.1, 3.06, 54.16], [6.1, 3.06, 51.64], [3.91, 2.28, 51.64], [3.91, 2.28, 49.25], [6.1, 3.06, 49.25], [6.1, 3.06, 46.85], [3.91, 2.28, 46.85], [3.91, 2.28, 44.45], [6.1, 3.06, 44.45], [6.1, 3.06, 42.06], [3.91, 2.28, 42.06], [3.91, 2.28, 39.66], [6.1, 3.06, 39.66], [6.1, 3.06, 37.28], [3.92, 2.28, 37.27], [3.89, 2.32, 34.89], [6.11, 3.05, 34.97], [4.64, 7.71, 56.56], [2.44, 6.93, 56.51], [2.44, 6.93, 54.14], [4.64, 7.71, 54.16], [4.64, 7.71, 51.64], [2.44, 6.93, 51.64], [2.44, 6.93, 49.25], [4.64, 7.71, 49.25], [4.64, 7.71, 46.85], [2.44, 6.93, 46.85], [2.44, 6.93, 44.45], [4.64, 7.71, 44.45], [4.64, 7.71, 42.06], [2.44, 6.93, 42.06], [2.44, 6.93, 39.66], [4.64, 7.71, 39.66], [4.64, 7.69, 37.27], [2.45, 6.93, 37.27], [2.43, 6.84, 34.89], [4.61, 7.7, 34.96], [7.56, 6.16, 56.56], [5.37, 5.38, 56.51], [5.37, 5.38, 54.14], [7.56, 6.16, 54.16], [7.56, 6.16, 51.64], [5.37, 5.38, 51.64], [5.37, 5.38, 49.25], [7.56, 6.16, 49.25], [7.56, 6.16, 46.85], [5.37, 5.38, 46.85], [5.37, 5.38, 44.45], [7.56, 6.16, 44.45], [7.56, 6.16, 42.06], [5.37, 5.38, 42.06], [5.37, 5.38, 39.66], [7.56, 6.16, 39.66], [7.57, 6.14, 37.29], [5.38, 5.38, 37.27], [5.37, 5.4, 34.92], [7.53, 6.23, 35.06], [6.1, 10.81, 56.56], [3.91, 10.04, 56.51], [3.91, 10.03, 54.14], [6.1, 10.81, 54.16], [6.1, 10.81, 51.64], [3.91, 10.04, 51.64], [3.91, 10.04, 49.25], [6.1, 10.81, 49.25], [6.1, 10.81, 46.85], [3.91, 10.04, 46.85], [3.91, 10.04, 44.45], [6.1, 10.81, 44.45], [6.1, 10.81, 42.06], [3.91, 10.04, 42.06], [3.91, 10.04, 39.66], [6.1, 10.81, 39.66], [6.09, 10.81, 37.27], [3.91, 10.04, 37.22], [3.84, 9.88, 34.9], [6.11, 10.8, 34.89], [9.03, 9.26, 56.56], [6.83, 8.49, 56.51], [6.83, 8.48, 54.14], [9.03, 9.26, 54.16], [9.03, 9.26, 51.64], [6.83, 8.48, 51.64], [6.83, 8.48, 49.25], [9.03, 9.26, 49.25], [9.03, 9.26, 46.85], [6.83, 8.48, 46.85], [6.83, 8.48, 44.45], [9.03, 9.26, 44.45], [9.03, 9.26, 42.06], [6.83, 8.48, 42.06], [6.83, 8.48, 39.66], [9.03, 9.26, 39.66], [9.01, 9.24, 37.26], [6.82, 8.52, 37.25], [6.87, 8.39, 34.88], [9.01, 9.27, 34.99], [4.64, -0.05, 56.56], [5.37, 13.14, 56.51], [5.37, 13.14, 54.14], [4.64, -0.04, 54.16], [4.64, -0.04, 51.64], [5.37, 13.14, 51.64], [5.37, 13.14, 49.25], [4.64, -0.04, 49.25], [4.64, -0.04, 46.85], [5.37, 13.14, 46.85], [5.37, 13.14, 44.45], [4.64, -0.04, 44.45], [4.64, -0.04, 42.06], [5.37, 13.14, 42.06], [5.37, 13.14, 39.66], [4.64, -0.04, 39.66], [4.64, -0.02, 37.28], [5.37, 13.12, 37.24], [5.41, 13.31, 34.9], [4.64, -0.04, 35.02], [3.18, 12.36, 56.56], [8.3, 11.59, 56.51], [8.3, 11.59, 54.14], [3.18, 12.36, 54.16], [3.18, 12.36, 51.64], [8.3, 11.59, 51.64], [8.3, 11.59, 49.25], [3.18, 12.36, 49.25], [3.18, 12.36, 46.85], [8.3, 11.59, 46.85], [8.3, 11.59, 44.45], [3.18, 12.36, 44.45], [3.18, 12.36, 42.06], [8.3, 11.59, 42.06], [8.3, 11.59, 39.66], [3.18, 12.36, 39.66], [3.19, 12.37, 37.26], [8.29, 11.58, 37.22], [8.31, 11.61, 34.93], [3.18, 12.41, 34.92]], "largest_force_eV_per_A": 0.034}, "notes_on_the_results": {"warnings": ["Alone, the slab of Cu₂HgSiTe₄ has states deep in its gap, as a face that isn't fully reconstructed does. Its bare levels, the dipole and the work may therefore be far from a real surface's, and so may the line-up where the crystals hardly bond.", "In r²SCAN's narrower gaps the two crystals' bands overlap, so charge that passes between them may make the offsets too small.", "The joined cell has rearranged, moving an atom of Cu in Cu₂HgSiTe₄ by 2.0 Å, and another search could end elsewhere.", "Alone, the slab of Cu₂HgSiTe₄ has rearranged, moving an atom of Cu by 5.0 Å. Its bare levels are that slab's, and the work is measured against it."]}, "run_times": ["structure search with the learned potential PET-MAD and D3 (276 atoms): 677 s on 16 vCPUs (AMD EPYC).", "r²SCAN+rVV10 potentials and edges of a bulk crystal in our DFT code, 2 runs (2 to 8 atoms): 4 to 10 s each on 16 vCPUs (AMD EPYC).", "HSE06 band edges of a bulk crystal in our DFT code (8 atoms): 24 s on 16 vCPUs (AMD EPYC).", "HSE06 band edges of a bulk crystal in our DFT code (2 atoms): 7 s on 16 vCPUs (AMD EPYC).", "r²SCAN+rVV10 relaxation of a slab in our DFT code, 4 runs (96 to 276 atoms): 173 to 3,712 s each on 16 vCPUs (Intel Xeon).", "r²SCAN+rVV10 single point of a slab in our DFT code (276 atoms): 998 s on 60 vCPUs (Intel Xeon).", "r²SCAN+rVV10 single point of a slab in our DFT code, 2 runs (96 to 180 atoms): 186 to 397 s each on 16 vCPUs (Intel Xeon)."]}